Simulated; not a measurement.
{"material": "amorphous Si₇₉Y₂₁ oxynitride with 9% N", "family": "silicate, aluminate and oxynitride glasses", "design": {"Al": 0, "Mg": 0, "Sr": 0, "La": 0, "Y": 21, "Sc": 0, "Ta": 0, "Ti": 0, "nitrogen": 9}, "nominal_atomic_percent": {"Si": 28.08, "Y": 7.46, "O": 58.66, "N": 5.8}, "method": "One small cell of this glass, which a learned potential quenched from the melt. r²SCAN in the DFT code relaxed the atoms without spin, in a cell whose volume the potential had set, and HSE06 was run on the result. A gap lies between a cell's highest filled and lowest empty levels at Γ, so tail and defect states count. The formation energy is from the elements' crystals and O₂ and N₂ molecules, with no correction. The quench is many orders of magnitude faster than any real melt's, and the glass has no hydrogen or pores, so a deposited film may be denser or lighter. This composition may crystallise, unmix or lose nitrogen when it is really melted.", "check_against_measurements": "None of these values has been checked against measurements.", "atoms_in_the_cell": {"N": 5, "O": 47, "Si": 22, "Y": 7}, "shows_crystalline_order": false, "formation_energy_ev_per_atom": -2.886, "r2scan_gap_ev": 3.995, "hse06_gap_ev": 4.918, "relaxation": {"converged": true, "steps": 7, "energy_change_ev": -0.091, "largest_force_left_ev_per_angstrom": 0.036}, "structure_from_the_learned_potential": {"cubic_cell_side_angstrom": 10.459, "positions_angstrom": {"N": [[9.287, 3.386, 3.194], [6.736, 2.297, 4.591], [5.585, 9.509, 3.106], [7.082, 6.933, 3.088], [4.022, 3.409, 5.082]], "O": [[4.358, 9.701, 9.531], [8.905, 3.985, 9.744], [9.899, 6.879, 3.015], [2.334, 8.29, 8.254], [2.142, 1.28, 5.592], [0.798, 2.761, 9.781], [0.425, 8.843, 1.602], [0.639, 0.098, 7.515], [8.298, 8.98, 2.109], [5.796, 7.019, 7.206], [4.469, 7.156, 9.48], [9.798, 4.176, 6.928], [9.198, 6.673, 8.261], [4.345, 3.621, 7.799], [6.501, 4.921, 5.32], [9.118, 7.122, 0.46], [1.93, 3.895, 6.771], [1.026, 7.075, 5.474], [2.692, 8.205, 0.499], [5.05, 1.043, 6.942], [4.266, 0.707, 1.253], [3.026, 3.925, 0.396], [7.837, 1.141, 2.586], [4.842, 1.845, 9.459], [9.053, 1.644, 0.454], [6.777, 2.884, 8.026], [0.918, 4.986, 3.978], [6.646, 0.474, 0.23], [3.516, 5.882, 6.638], [6.883, 3.09, 0.983], [6.386, 5.455, 9.34], [4.012, 8.667, 6.031], [9.383, 9.243, 9.23], [5.657, 4.556, 3.137], [0.018, 9.417, 4.913], [4.023, 1.083, 3.803], [2.759, 9.614, 2.711], [1.988, 7.176, 2.926], [9.356, 1.539, 8.418], [4.868, 6.732, 4.638], [1.223, 5.349, 9.491], [9.196, 1.241, 4.909], [8.619, 10.032, 6.828], [1.728, 2.658, 3.429], [7.111, 7.942, 9.322], [7.688, 9.411, 4.581], [0.548, 4.246, 1.452]], "Si": [[0.501, 3.714, 3.057], [1.977, 8.448, 1.907], [1.487, 4.13, 0.022], [9.53, 7.99, 1.843], [5.718, 3.607, 4.537], [2.924, 2.141, 4.47], [5.924, 6.941, 8.847], [5.047, 0.455, 10.325], [7.541, 1.577, 1.066], [5.324, 2.263, 7.898], [9.64, 2.541, 9.709], [8.736, 7.736, 9.384], [3.354, 8.373, 9.481], [9.075, 10.053, 5.233], [4.508, 7.139, 6.158], [9.61, 10.373, 8.088], [6.123, 5.947, 3.976], [7.041, 8.629, 3.133], [0.827, 6.605, 3.933], [4.22, 10.33, 2.651], [8.258, 2.157, 3.817], [3.48, 4.219, 6.525]], "Y": [[1.853, 9.275, 6.203], [8.552, 4.75, 1.4], [0.406, 2.299, 6.584], [0.775, 5.795, 7.449], [7.89, 4.681, 7.676], [5.063, 3.944, 10.365], [5.773, 0.187, 5.159]]}}, "structure_relaxed_by_dft": {"cubic_cell_side_angstrom": 10.459, "positions_angstrom": {"N": [[9.3, 3.374, 3.189], [6.759, 2.295, 4.611], [5.609, 9.496, 3.108], [7.108, 6.896, 3.081], [4.048, 3.387, 5.104]], "O": [[4.368, 9.71, 9.517], [8.881, 3.993, 9.74], [9.925, 6.891, 2.99], [2.291, 8.334, 8.272], [2.149, 1.28, 5.595], [0.772, 2.772, 9.715], [0.444, 8.876, 1.607], [0.589, 0.109, 7.488], [8.308, 8.981, 2.112], [5.832, 7.013, 7.219], [4.43, 7.166, 9.451], [9.771, 4.164, 6.94], [9.139, 6.68, 8.25], [4.338, 3.622, 7.805], [6.513, 4.907, 5.359], [9.151, 7.153, 0.446], [1.921, 3.916, 6.763], [1.041, 7.045, 5.47], [2.703, 8.24, 0.505], [5.008, 1.05, 6.932], [4.285, 0.703, 1.26], [3.012, 3.883, 0.396], [7.813, 1.146, 2.584], [4.845, 1.849, 9.46], [9.056, 1.671, 0.467], [6.764, 2.876, 8.0], [0.933, 4.984, 3.94], [6.65, 0.483, 0.216], [3.556, 5.865, 6.626], [6.88, 3.092, 0.994], [6.339, 5.447, 9.348], [4.009, 8.64, 6.081], [9.343, 9.252, 9.199], [5.668, 4.55, 3.17], [0.009, 9.386, 4.948], [4.057, 1.075, 3.82], [2.779, 9.631, 2.727], [2.003, 7.203, 2.928], [9.312, 1.554, 8.408], [4.923, 6.771, 4.644], [1.241, 5.361, 9.496], [9.196, 1.214, 4.882], [8.564, 10.057, 6.813], [1.754, 2.656, 3.43], [7.079, 7.939, 9.376], [7.697, 9.368, 4.577], [0.537, 4.213, 1.427]], "Si": [[0.523, 3.698, 3.036], [1.991, 8.476, 1.918], [1.48, 4.117, 10.455], [9.559, 8.012, 1.836], [5.738, 3.6, 4.566], [2.946, 2.133, 4.476], [5.903, 6.939, 8.862], [5.05, 0.46, 10.324], [7.542, 1.577, 1.061], [5.307, 2.258, 7.887], [9.612, 2.55, 9.697], [8.706, 7.744, 9.382], [3.336, 8.396, 9.479], [9.072, 10.031, 5.229], [4.539, 7.129, 6.166], [9.559, 10.391, 8.067], [6.136, 5.938, 3.99], [7.057, 8.601, 3.129], [0.849, 6.6, 3.92], [4.247, 10.327, 2.66], [8.275, 2.14, 3.816], [3.481, 4.219, 6.525]], "Y": [[1.862, 9.272, 6.206], [8.56, 4.745, 1.404], [0.43, 2.295, 6.63], [0.735, 5.794, 7.458], [7.843, 4.69, 7.647], [5.042, 3.94, 10.374], [5.834, 0.2, 5.175]]}}, "run_times": ["a learned potential's quench at 7 K/ps in LAMMPS, 4 melts to a run, 4 runs (397 to 402 atoms): 4,011 to 4,076 s each on 4 vCPUs (AMD EPYC).", "a learned potential's quench of 6 small cells in LAMMPS (79 atoms): 309 s on 4 vCPUs (AMD EPYC).", "r²SCAN relaxation, 6 runs (79 to 81 atoms): 27 to 59 s each on 16 vCPUs (AMD EPYC, Intel Xeon).", "r²SCAN single point, 6 runs (79 to 81 atoms): 7 to 13 s each on 16 vCPUs (AMD EPYC, Intel Xeon).", "HSE06 single point, 6 runs (79 to 81 atoms): 11 to 14 s each on 16 vCPUs (AMD EPYC)."]}